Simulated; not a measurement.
{"material": "P3₁21 BiPO₄(10-10) on I4/mmm Ca₄Sb₂O(001)", "family": "junctions of semiconductors and insulators", "design": {"substrate": "Ca4Sb2O", "film": "BiPO4", "fit": 1}, "method": "One abrupt interface between two stoichiometric slabs in vacuum, at 0 K, with the film strained to the substrate. Indices are on the axes of each space group's standard setting. Each crystal was relaxed beforehand in r²SCAN+rVV10 in VASP. The learned potential PET-MAD ranked its faces and endings, and with D3 chose the arrangement, and but for magnetic metals and some other magnets set the film's thinning and inner displacements and each slab's far face, which DFT holds as they are. r²SCAN+rVV10 in our DFT code (PAW, 480 eV, dipole correction) relaxed up to 6 Å on each side of the interface, and the same atoms of each slab alone, for up to three pairs of endings. The values are those of the pair with the highest work of separation less the cost of its two cuts, which is the potential's less what the bare slabs gain in DFT. A further search with PET-MAD and D3 then tried BiPO₄(10-10) with further neutral cuts. Its best pair of endings was relaxed in the same way, with its next if that was within 0.5 J/m², unless the potential put them over 1.5 J/m² behind the first search's best. They're ranked against single points of the first search's leading pair on that build, whose relaxed bare substrate they use where they share it. In that ranking the cuts' costs are from the bare slabs' DFT energies. Any lead of under 0.4 J/m² then counts as a tie, as does one against a further pair that rests on the cost of a slab whose two faces are unlike. Band edges are those of the unstrained bulk crystals in HSE06, plus any spin–orbit shift, lined up by the atoms' potentials in each slab's middle, and followed to the interface along any field there. The spin–orbit shifts of BiPO₄ are HSE06's own, on that build. They're how far the whole zone's edges move, against the mean potential, when the coupling is turned on. The spin–orbit shifts of Ca₄Sb₂O are from r²SCAN in VASP.", "check_against_measurements": {"summary": "The valence offsets were compared with published measurements on 103 pairs, whatever face was measured, and the conduction offsets on 40, many of them derived from measured gaps. They were 0.91 and 0.93 eV off (root mean square). Half of the valence offsets were within 0.38 eV, but 19 missed by over 1 eV, and the worst by 3.9 eV. Sorted afterwards, those with a face that is said to be made neutral by a partly filled plane, or with a warning of a field, did no better than predicting no change, and those with a gap of over 6 eV were about 1.2 eV off. The work and the dipole are unchecked. About a fifth of the library was added after this comparison: most of its magnets, ordered alloys and semimetals, every crystal of over 24 atoms, and those with Pr, Nd or a noble gas.", "properties": {"valence offset": {"bar": "missed, with a mean error in a change of 0.92 eV, against a bar of 0.35 and 1.76 for predicting no change", "least_change_taken_as_resolved": "0.95 eV"}, "conduction offset": {"bar": "missed, with a mean error in a change of 0.70 eV, against a bar of 0.35 and 1.42 for predicting no change", "least_change_taken_as_resolved": "0.95 eV"}}}, "known_limit": "Our DFT code often warns that a k-mesh, which is shifted off Γ, lacks the crystal's symmetry. For 107 bulk crystals with that warning, the HSE06 gaps were within 0.1 eV of VASP's. Its effect on the slabs is untested.", "warnings": ["Nothing tests how far the two crystals would react in time, or whether this interface could be grown. Other faces, endings or oxygen contents can give very different values."], "caution": "Some of these results are doubtful; see the notes after them.", "substrate": {"formula": "Ca4Sb2O", "space_group": "I4/mmm", "lattice_lengths_A": [4.679, 4.679, 16.253], "face": "(001)", "cells_in_the_ending": 1, "outer_planes_before_relaxing": "Ca, Sb at 0.4 Å, Ca₂O at 2.7 Å", "on_the_relaxed_bare_face": "each element's outermost atom lies at a depth of 0.0 Å for Ca, 0.2 Å for Sb and 2.5 Å for O", "hse06_gap_eV": 1.36, "r2scan_rvv10_gap_without_spin_orbit_coupling_eV": 1.24, "spin_orbit_coupling_included": true, "bare_ionisation_energy_eV": 4.02, "bare_electron_affinity_eV": 2.65}, "film": {"formula": "BiPO4", "space_group": "P3_121", "lattice_lengths_A": [6.953, 6.953, 6.444], "face": "(10-10)", "cells_in_the_ending": 1, "outer_planes_before_relaxing": "O, O₂ at 0.9 Å, BiP at 1.3 Å, BiO₂ at 1.6 Å", "on_the_relaxed_bare_face": "each element's outermost atom lies at a depth of 0.0 Å for O, 1.1 Å for P and 1.4 Å for Bi", "note": "The lattice lengths are the unstrained crystal's, and the bare levels the strained film's.", "hse06_gap_eV": 4.91, "r2scan_rvv10_gap_without_spin_orbit_coupling_eV": 4.89, "spin_orbit_coupling_included": true, "bare_ionisation_energy_eV": 8.78, "bare_electron_affinity_eV": 3.87}, "fit": "1 cell of BiPO₄(10-10) on 2 of Ca₄Sb₂O(001), with [1-210] along [1-10], in 43.8 Å² and 96 atoms; the film is strained by +2.7% and −4.8% in the plane and +0.9% along its normal", "values": {"valence_offset_eV": -3.54, "conduction_offset_eV": 0.0, "work_of_separation_J_per_m2": 1.22, "shortest_distance_across_A": 2.26, "interface_dipole_eV": 1.22, "alignment": "between types I and II, as the two conduction edges are nearly level"}, "standard_errors": {"work_of_separation_J_per_m2": 0.07, "valence_offset_eV": 0.37, "conduction_offset_eV": 0.37, "interface_dipole_eV": 0.44, "shortest_distance_across_A": 0.07}, "definitions": {"valence_offset_eV": "The film's valence edge less the substrate's.", "conduction_offset_eV": "The film's conduction edge less the substrate's.", "work_of_separation_J_per_m2": "The energy to part the interface into two relaxed slabs, with the film still strained.", "shortest_distance_across_A": "The shortest distance between an atom of the substrate and one of the film.", "interface_dipole_eV": "How far joining raises the film's levels against the substrate's, from where a common vacuum level puts them.", "standard_errors": "Rough allowances for tied endings, a field in a slab, charge in r²SCAN's bands or a semimetal's gap on the k-mesh. They aren't statistical, and leave out the method's own error."}, "search": ["the learned potential PET-MAD, with D3's dispersion, relaxed 32 placings in its first search and 32 more in its further one, and has a work of separation of 1.28 J/m² for the reported placing", "Ca₄Sb₂O ends, before relaxing and in one cell of its face, in Ca, Sb at 0.4 Å, Ca₂O at 2.7 Å", "BiPO₄ ends, before relaxing and in one cell of its face, in O, O₂ at 0.9 Å, BiP at 1.3 Å, BiO₂ at 1.6 Å", "BiPO₄ is chiral, and the search may have laid it in either hand"], "other_endings": ["in the same DFT with BiPO₄ ending in O₂, BiP at 0.9 Å, O₂ at 1.8 Å, O at 2.4 Å, which ranks 0.10 J/m² behind: valence offset −3.49 eV, conduction offset +0.05 eV, dipole +1.63 eV and work of separation 1.11 J/m², with a bare ionisation energy of 9.14 eV for BiPO₄ and O–Ca nearest across (its joined cell's furthest atom, of O, moved 0.67 Å; less sure, for a field in a slab)", "in the same functional, on the earlier build, with BiPO₄ ending in O, BiO at 0.8 Å, PO at 1.3 Å, O at 2.4 Å (the cut goes through a plane of Bi₂PO₂, and leaves it partly filled, with BiPO), which ranks 0.27 J/m² behind: valence offset −2.81 eV, conduction offset +0.74 eV, dipole +2.10 eV and work of separation 1.07 J/m², with a bare ionisation energy of 8.93 eV for BiPO₄ and O–Ca nearest across (its joined cell's furthest atom, of Ca, moved 3.11 Å; less sure, for a field in a slab, a rearranged joined cell, a rearranged bare slab and the start of a reaction or of mixing)"], "bonding": "shortest distance across 2.26 Å (O–Ca, the film's atom first); contacts within 1.17 times their covalent radii and 0.7 Å of both atoms' shortest: O–Ca 9.1 per nm² at 2.26–2.56 Å, Bi–Sb 2.3 per nm² at 2.95 Å, P–Ca 2.3 per nm² at 2.97 Å", "structure": {"cell_A": [[4.679, 4.679, 0.0], [-4.679, 4.679, 0.0], [0.0, 0.0, 56.0]], "symbols": "Ca Sb Ca Ca O Sb Ca Ca Sb Ca Ca O Sb Ca Ca Sb Ca Ca O Sb Ca Ca Sb Ca Ca O Sb Ca Ca Sb Ca Ca O Sb Ca Ca Sb Ca Ca O Sb Ca O O Bi P O O O O O P Bi O O Bi P O O O O O Bi P O O O O O P Bi O O Bi P O O O O O Bi P O O O O O P Bi O O Bi P O O O", "substrate_atoms": 42, "positions_from_the_learned_potential_A": [[0.0, 9.36, 7.62], [2.34, 2.34, 7.86], [2.34, 4.68, 10.14], [0.0, 7.02, 10.15], [-0.0, 9.36, 10.09], [2.34, 2.34, 12.41], [4.68, 4.68, 12.83], [2.34, 2.34, 15.59], [4.68, 4.68, 16.01], [-0.0, 7.02, 18.27], [2.34, 4.68, 18.27], [2.34, 2.34, 18.27], [4.68, 4.68, 20.54], [2.34, 2.34, 20.96], [0.0, 0.0, 23.71], [2.34, 2.34, 24.14], [-2.33, 4.71, 26.38], [0.03, 2.35, 26.37], [4.67, 4.69, 26.28], [-2.29, 6.97, 28.62], [4.57, 4.64, 29.14], [0.0, 4.68, 7.62], [2.34, 7.02, 7.86], [-2.34, 4.68, 10.14], [0.0, 2.34, 10.15], [-0.0, 4.68, 10.09], [2.34, 7.02, 12.41], [-0.0, 4.68, 12.83], [-2.34, 2.34, 15.59], [-0.0, 4.68, 16.01], [-0.0, 2.34, 18.27], [-2.34, 4.68, 18.27], [2.34, 7.02, 18.27], [-0.0, 4.68, 20.54], [2.34, 7.02, 20.96], [0.0, 4.68, 23.71], [2.34, 7.02, 24.14], [2.34, 4.65, 26.34], [-0.03, 7.01, 26.36], [0.01, 4.67, 26.18], [-2.4, 2.41, 28.57], [0.21, 4.6, 29.33], [-0.6, 4.31, 47.52], [-3.07, 4.51, 48.38], [-0.17, 2.12, 47.06], [-2.14, 4.31, 47.25], [-2.21, 2.83, 46.57], [-2.54, 5.35, 46.14], [3.56, 5.09, 45.95], [0.45, 2.62, 44.99], [-1.25, 7.47, 44.96], [3.72, 4.27, 44.68], [1.41, 6.7, 44.47], [-0.18, 4.97, 44.21], [-4.21, 4.24, 44.1], [-2.4, 5.81, 44.05], [-0.15, 3.48, 43.84], [-1.61, 3.17, 43.56], [2.74, 4.89, 43.65], [0.74, 3.14, 42.65], [1.1, 6.65, 42.23], [-1.43, 6.87, 41.98], [2.09, 4.19, 41.26], [-0.08, 6.66, 41.25], [0.03, 5.28, 40.55], [-0.0, 7.81, 40.25], [1.1, 2.81, 39.85], [2.8, 4.88, 38.91], [-3.57, 5.17, 38.91], [1.41, 1.95, 38.62], [-0.83, 4.34, 38.37], [-2.41, 2.61, 38.22], [-1.78, 6.6, 38.22], [-0.05, 8.2, 38.06], [2.24, 5.8, 37.81], [0.75, 5.59, 37.52], [0.55, 2.57, 37.5], [3.08, 5.48, 36.57], [-1.24, 4.31, 36.16], [-3.77, 4.53, 35.9], [-0.13, 1.87, 35.3], [-2.39, 4.54, 35.17], [-2.24, 3.51, 34.08], [-2.4, 6.07, 34.7], [4.19, 5.16, 33.41], [0.8, 3.35, 33.3], [0.15, 8.35, 31.43], [0.24, 0.41, 32.07], [-2.31, 2.49, 31.54], [-0.0, 5.75, 33.16], [-2.94, 5.42, 32.08], [-1.77, 7.05, 32.83], [0.42, 4.51, 32.37], [-0.69, 4.11, 31.37], [-0.43, 1.33, 31.02], [1.6, 4.87, 31.43]], "relaxed_positions_A": [[0.0, 9.36, 7.62], [2.34, 2.34, 7.86], [2.34, 4.68, 10.14], [0.0, 7.02, 10.15], [-0.0, 9.36, 10.09], [2.34, 2.34, 12.41], [4.68, 4.68, 12.83], [2.34, 2.34, 15.59], [4.68, 4.68, 16.01], [0.0, 7.02, 18.27], [2.34, 4.68, 18.27], [2.34, 2.34, 18.27], [4.68, 4.68, 20.54], [2.34, 2.34, 20.96], [0.0, 0.0, 23.71], [2.34, 2.34, 24.14], [-2.33, 4.71, 26.38], [0.03, 2.34, 26.37], [4.66, 4.69, 26.32], [-2.3, 6.96, 28.68], [4.56, 4.66, 29.09], [0.0, 4.68, 7.62], [2.34, 7.02, 7.86], [-2.34, 4.68, 10.14], [0.0, 2.34, 10.15], [-0.0, 4.68, 10.09], [2.34, 7.02, 12.41], [0.0, 4.68, 12.83], [-2.34, 2.34, 15.59], [0.0, 4.68, 16.01], [0.0, 2.34, 18.27], [-2.34, 4.68, 18.27], [2.34, 7.02, 18.27], [0.0, 4.68, 20.54], [2.34, 7.02, 20.96], [0.0, 4.68, 23.71], [2.34, 7.02, 24.14], [2.34, 4.65, 26.34], [-0.03, 7.01, 26.37], [0.01, 4.67, 26.25], [-2.4, 2.4, 28.54], [0.17, 4.61, 29.21], [-0.56, 4.39, 47.47], [-3.03, 4.59, 48.33], [-0.12, 2.2, 47.0], [-2.09, 4.39, 47.2], [-2.17, 2.91, 46.52], [-2.49, 5.43, 46.09], [3.6, 5.17, 45.9], [0.5, 2.7, 44.94], [-1.21, 7.54, 44.91], [3.76, 4.35, 44.63], [1.46, 6.77, 44.42], [-0.13, 5.04, 44.16], [-4.16, 4.32, 44.05], [-2.35, 5.89, 44.0], [-0.11, 3.56, 43.79], [-1.57, 3.25, 43.51], [2.79, 4.96, 43.6], [0.78, 3.22, 42.6], [1.15, 6.73, 42.18], [-1.39, 6.94, 41.93], [2.13, 4.27, 41.21], [-0.04, 6.73, 41.2], [0.07, 5.36, 40.5], [0.04, 7.89, 40.2], [1.15, 2.89, 39.8], [2.85, 4.95, 38.86], [-3.53, 5.24, 38.86], [1.46, 2.03, 38.57], [-0.79, 4.41, 38.32], [-2.37, 2.69, 38.17], [-1.73, 6.67, 38.17], [-0.01, 8.28, 38.01], [2.28, 5.88, 37.76], [0.8, 5.66, 37.47], [0.59, 2.64, 37.45], [3.12, 5.56, 36.52], [-1.19, 4.39, 36.11], [-3.73, 4.6, 35.85], [-0.09, 1.91, 35.17], [-2.35, 4.6, 35.11], [-2.19, 3.49, 34.09], [-2.37, 6.1, 34.59], [4.15, 5.14, 33.38], [0.76, 3.34, 33.17], [0.07, 8.32, 31.38], [0.19, 0.37, 32.03], [-2.33, 2.48, 31.49], [-0.04, 5.74, 33.04], [-2.98, 5.29, 32.05], [-1.82, 7.02, 32.58], [0.39, 4.51, 32.25], [-0.71, 4.1, 31.24], [-0.44, 1.32, 31.0], [1.58, 4.87, 31.33]], "largest_force_eV_per_A": 0.101}, "notes_on_the_results": {"warnings": ["The slab of BiPO₄ carries a field, by which its levels are put 0.16 eV higher at the interface than in its middle. The values are less sure for that.", "The joined cell has rearranged, moving an atom of O in BiPO₄ by 2.0 Å, and another search could end elsewhere.", "Another arrangement ties with the reported one, so its values could have come first.", "The comparison with measurements was made on an earlier build than this pair's runs, and wasn't repeated on theirs.", "The comparison with measurements had no search of the whole zone, and took every spin–orbit shift from r²SCAN, so it doesn't test how the edges of BiPO₄ are found here."]}, "run_times": ["structure search with the learned potential PET-MAD and D3 (96 atoms): 403 s on 16 vCPUs (AMD EPYC).", "r²SCAN+rVV10 potentials and edges of a bulk crystal in our DFT code, 2 runs (7 to 18 atoms): 7 to 9 s each on 16 vCPUs (AMD EPYC).", "HSE06 band edges of a bulk crystal in our DFT code, 2 runs (7 to 18 atoms): 9 to 23 s each on 16 vCPUs (AMD EPYC).", "r²SCAN+rVV10 relaxation of a slab in our DFT code, 3 runs (42 to 96 atoms): 58 to 1,051 s each on 16 vCPUs (AMD EPYC, Intel Xeon).", "r²SCAN+rVV10 single point of a slab in our DFT code, 3 runs (42 to 96 atoms): 36 to 202 s each on 16 vCPUs (Intel Xeon).", "structure search with the learned potential PET-MAD and D3 (96 atoms): 357 s on 16 vCPUs (AMD EPYC).", "r²SCAN+rVV10 single point of a slab in our DFT code, 3 runs (96 atoms): 76 to 195 s each on 16 vCPUs (AMD EPYC, Intel Xeon).", "r²SCAN+rVV10 single point of a slab in our DFT code, 4 runs (42 to 54 atoms): 67 to 136 s each on 8 vCPUs (Intel Xeon).", "potentials and band edges of a bulk crystal in our DFT code, in r²SCAN+rVV10, 2 runs (7 to 18 atoms): 7 to 10 s each on 16 vCPUs (AMD EPYC, Intel Xeon).", "r²SCAN+rVV10 relaxation of a slab in our DFT code, 2 runs (96 atoms): 424 to 591 s each on 32 vCPUs (Intel Xeon).", "r²SCAN+rVV10 relaxation of a slab in our DFT code, 2 runs (54 atoms): 48 to 159 s each on 16 vCPUs (AMD EPYC, Intel Xeon).", "energies of bare slabs, with their faces cut and relaxed, in the learned potential PET-MAD with D3, 2 runs (54 atoms): 91 to 95 s each on 4 vCPUs (AMD EPYC).", "HSE06 band edges of Ca₄Sb₂O, at listed points and over the zone, in our DFT code (7 atoms): 13 s on 16 vCPUs (Intel Xeon).", "HSE06 band edges of BiPO₄, at listed points and over the zone, in our DFT code (18 atoms): 28 s on 16 vCPUs (AMD EPYC).", "HSE06 band edges of BiPO₄ over the zone, without and with spin–orbit coupling, each started from r²SCAN, in our DFT code (18 atoms): 442 s on 16 vCPUs (Intel Xeon)."]}